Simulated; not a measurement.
{"series": "Competing phases: a (001) superlattice of rock-salt SrO and BaO, stress-free", "what_changes": "the number of planes of each", "about": "These values are gathered from the members' own records, and the series may have further members that aren't given here. A pair of members is compared in the methods that have both. The methods disagree on it if two put it in opposite orders, each by more than any stated margin, and it's otherwise too close to tell if one is within that margin. Signs are counted likewise. A percentage is null where the mean size is within the margin. Agreement between methods doesn't show that they're right.", "quantities": [{"quantity": "its energy over the compounds into which it could split, in meV per formula unit", "methods_and_checks": ["DFT in VASP at 0 K, in small ordered cells, from structures that the learned potential PET-MAD proposed. Each functional has its own relaxations, but for HSE06, which is on the r²SCAN+rVV10 structures. For such cells it has no check against measurements."], "members": [{"member": "3 and 1", "r²SCAN+rVV10": 64.3, "PBEsol": 55.9, "LDA": 62.7, "HSE06": 58.9}, {"member": "2 and 1", "r²SCAN+rVV10": 73.3, "PBEsol": 63.2, "LDA": 70.8, "HSE06": 67.0}, {"member": "1 and 1", "r²SCAN+rVV10": 106.5, "PBEsol": 90.6, "LDA": 99.8, "HSE06": 96.8}, {"member": "2 and 2", "r²SCAN+rVV10": 59.7, "PBEsol": 50.7, "LDA": 56.1, "HSE06": 54.5}], "agreement": {"margin": 1.5, "all methods": {"on_each_member's_sign": {"agree": 4, "disagree": 0}, "on_each_pair's_order": {"agree": 6, "disagree": 0}}, "PBEsol against r²SCAN+rVV10": {"on_each_member's_sign": {"agree": 4, "disagree": 0}, "on_each_pair's_order": {"agree": 6, "disagree": 0}, "mean_difference": -10.8, "mean_absolute_difference_as_percent_of_the_mean_size": 14.3, "mean_absolute_difference_in_changes_between_members_as_percent_of_their_mean_size": 15.8}, "LDA against r²SCAN+rVV10": {"on_each_member's_sign": {"agree": 4, "disagree": 0}, "on_each_pair's_order": {"agree": 6, "disagree": 0}, "mean_difference": -3.6, "mean_absolute_difference_as_percent_of_the_mean_size": 4.7, "mean_absolute_difference_in_changes_between_members_as_percent_of_their_mean_size": 11.0}, "HSE06 against r²SCAN+rVV10": {"on_each_member's_sign": {"agree": 4, "disagree": 0}, "on_each_pair's_order": {"agree": 6, "disagree": 0}, "mean_difference": -6.65, "mean_absolute_difference_as_percent_of_the_mean_size": 8.8, "mean_absolute_difference_in_changes_between_members_as_percent_of_their_mean_size": 9.6}}}]}